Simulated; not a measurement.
{"property": "ideal compressive strength", "host": "TaAl3", "host_structure": "D0₂₂", "load": "compression along [1 0 0]", "series": ["Ideal strengths of D0₂₂ TaAl3", "The ideal strength of D0₂₂ crystals in compression along [1 0 0]"], "definition": "The crystal is shortened along [1 0 0], which is z, with its atoms and the other five stresses relaxed. The stress and strain along z count as positive in compression. The x axis is along [0 1 0]. The ideal strength is the first peak of the true stress against the engineering strain, along a path that keeps the cell's periodicity and the symmetry that the load leaves. It is an upper bound for a crystal with no defects, and real ones usually fail far below it.", "method": "r²SCAN, PBEsol and RPBE each relaxed the crystal and followed its own path, in VASP 6.6.1 (a patched build), in a cell of 4 atoms with 3,087 k-points and Methfessel–Paxton smearing of 0.2 eV. All values are from plane waves to 600 eV and the PAW datasets Ta_sv_GW and Al. Stresses were corrected for the basis's Pulay stress. An optimiser of ours relaxed whatever the load's symmetry leaves free, until what was left should change the stress by about 1% or 0.02 GPa, though a point, even the peak, can be some 6% high where the crystal is about to give way. The highest point was then nudged, within that symmetry, and relaxed again more tightly. A fall of under 2% or 0.12 GPa isn't counted as a peak. The peak is the highest calculated point, so its strain can be off by half a step, and its stress can be about 2% low. The runs had no spin, and at the highest stress a start from parallel moments found no lower state. r²SCAN's path was tested near its highest stress, and further back if it was unstable there. The test took the phonons by finite displacements (Phonopy), at the 8 wavevectors of a supercell of 32 atoms with 128 k-points, and long waves in every direction from the elastic constants under that stress. It misses instabilities at other wavevectors, and any that has healed by that strain. Wavevectors are in the conventional cell's reciprocal vectors. There is no spin–orbit coupling, zero-point motion or temperature.", "known_errors": "Values of this sort haven't been checked against measurements. In a sample of cases, a finer k-mesh with less smearing moved most peaks by under 1%, but several metals' by up to 7%. Where a curve pauses, the mesh can also decide whether that pause counts as the first peak, and so change the value severalfold. Single points in a second code, our DFT code, on the same structures gave most peak stresses within 2%, and all over 1 GPa within 6%. A metal's first slope is less certain than its peak. ", "peak_stress_GPa": {"r2SCAN": 21.4, "PBEsol": 19.5, "RPBE": 18.2}, "agreement": "The methods span 3.2 GPa, or 16% of their mean size.", "strain_at_the_peak_percent": {"r2SCAN": 11.6, "PBEsol": 11.0, "RPBE": 11.0}, "how_the_path_ends": {"r2SCAN, PBEsol and RPBE": "The stress passes through a smooth peak."}, "earlier_instability": "In r²SCAN no tested phonon or long wave is clearly unstable at a strain of 10.0%, where the stress is 97% of its highest.", "peak_stress_over_modulus_under_this_load_r2SCAN": 0.094, "unstrained_crystal": {"space_group": "I4/mmm (139)", "conventional_cell_to_which_the_indices_refer": {"r2SCAN": {"a_ang": 3.833, "c_ang": 8.496}, "PBEsol": {"a_ang": 3.83, "c_ang": 8.503}, "RPBE": {"a_ang": 3.882, "c_ang": 8.61}}, "modulus_under_this_load_from_the_elastic_constants_r2SCAN_GPa": 227, "the_same_from_a_parabola_through_the_path's_first_three_points_r2SCAN_GPa": 228, "structure_r2SCAN": {"cell_ang": [[1.916, 4.248, -1.916], [-1.916, 4.248, 1.916], [1.916, -4.248, 1.916]], "atoms_ang": ["Ta 0.000 0.000 0.000", "Al 0.000 4.248 0.000", "Al 1.916 2.124 0.000", "Al 0.000 2.124 1.916"]}}, "path_r2SCAN": {"columns": ["strain_percent", "stress_GPa", "energy_meV_per_atom", "volume_change_percent", "strain_along_x_percent", "strain_along_y_percent", "the_Ta–Al_bond_that_stretches_most_ang"], "rows": ["0.0 | -0.02 | 0.0 | 0.0 | 0.0 | 0.0 | 2.861", "0.8 | 1.81 | 0.7 | -0.4 | 0.3 | 0.1 | 2.867", "2.0 | 4.56 | 4.5 | -1.0 | 0.7 | 0.3 | 2.876", "4.0 | 9.21 | 18.1 | -1.9 | 1.5 | 0.7 | 2.893", "6.0 | 13.8 | 41.2 | -2.8 | 2.3 | 1.1 | 2.913", "8.0 | 17.8 | 73.3 | -3.3 | 3.4 | 1.6 | 2.937", "10.0 | 20.9 | 113.3 | -3.8 | 4.6 | 2.2 | 2.963", "11.0 | 21.4 | 135.4 | -3.7 | 5.5 | 2.6 | 2.98", "11.6 | 21.4 | 148.3 | -3.6 | 6.0 | 2.8 | 2.989", "12.0 | 21.3 | 158.1 | -3.5 | 6.5 | 3.0 | 2.997", "12.5 | 21.0 | 169.4 | -3.4 | 7.0 | 3.2 | 3.007", "13.0 | 20.3 | 180.5 | -3.2 | 7.6 | 3.4 | 3.017", "14.0 | 16.7 | 201.0 | -2.2 | 9.4 | 4.0 | 3.045"]}, "tests_of_stability_r2SCAN": {"columns": ["strain_percent", "lowest_phonon", "stiffness_of_the_softest_long_wave_GPa"], "rows": ["10.0 | 1.08 THz at q = (0.5, 0.5, 0) | 36.2"]}, "path_PBEsol_strain_percent_and_stress_GPa": "0.0 0.01; 0.8 1.73; 2.0 4.34; 4.0 8.74; 6.0 13.0; 8.0 16.6; 10.0 19.0; 11.0 19.5; 12.0 19.1; 14.0 12.0", "path_RPBE_strain_percent_and_stress_GPa": "0.0 0.0; 0.8 1.62; 2.0 4.07; 4.0 8.12; 6.0 12.1; 8.0 15.5; 10.0 17.7; 11.0 18.2; 12.0 17.8; 14.0 11.4", "at_the_highest_stress_r2SCAN": {"space_group": "Immm (71)", "stresses_xx_yy_zz_yz_xz_xy_GPa_tension_positive": [0.01, 0.0, -21.4, 0.0, 0.0, 0.0], "bonds_in_the_cell_with_their_lengths_unstrained_and_here_ang": ["4 Ta–Al: 2.86 to 2.99", "4 Al–Al: 2.86 to 2.98", "4 Ta–Al: 2.71 to 2.65", "4 Al–Al: 2.71 to 2.65", "4 Al–Al: 2.86 to 2.77", "4 Ta–Al: 2.86 to 2.76"], "structure": {"cell_ang": [[2.032, 4.366, -1.695], [-2.032, 4.366, 1.695], [2.032, -4.366, 1.695]], "atoms_ang": ["Ta 0.000 0.000 0.000", "Al 0.000 4.366 0.000", "Al 2.032 2.192 0.000", "Al 0.000 2.174 1.695"]}}, "run_times": ["r²SCAN relaxation of the crystal, in VASP (4 atoms): 631 s on 16 vCPUs (AMD EPYC).", "r²SCAN relaxations along the path, in VASP, 3 runs (4 atoms): 928 to 1,497 s each on 16 vCPUs (AMD EPYC, Intel Xeon).", "r²SCAN single point at the peak, and a trial of moments, in VASP (4 atoms): 569 s on 16 vCPUs (AMD EPYC).", "r²SCAN phonons and stiffness of the unstrained crystal, in VASP (32 atoms): 1,838 s on 32 vCPUs (Intel Xeon).", "r²SCAN phonons and stiffness of the strained crystal, in VASP (32 atoms): 5,159 s on 32 vCPUs (AMD EPYC).", "PBEsol relaxation of the crystal, in VASP (4 atoms): 64 s on 16 vCPUs (AMD EPYC).", "PBEsol relaxations along the path, in VASP (4 atoms): 673 s on 16 vCPUs (Intel Xeon).", "RPBE relaxation of the crystal, in VASP (4 atoms): 93 s on 16 vCPUs (AMD EPYC).", "RPBE relaxations along the path, in VASP (4 atoms): 968 s on 16 vCPUs (AMD EPYC)."]}